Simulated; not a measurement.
{"series": "Core-level shifts of the host's atoms around a guest on a site of Mo in bulk 2H-MoS₂", "what_changes": "the guest and the charge, and with them at times the shape or the kind of site", "about": "These values are gathered from the members' own records, and the series may have further members that aren't given here. A pair of members is compared in the methods that have both. The methods disagree on it if two put it in opposite orders, each by more than any stated margin, and it's otherwise too close to tell if one is within that margin. Signs are counted likewise. A percentage is null where the mean size is within the margin. Agreement between methods doesn't show that they're right.", "quantities": [{"quantity": "the S 2p shift of any S that is bonded to H, or else of the defect's own S, or else of the one whose bonds it changes most, or if our count of bonds finds none, of the one within 5.5 Å that has the largest initial-state shift, against its own site in the perfect crystal (or, if it's on none, the mean of the sites), in eV", "methods_and_checks": ["Each is a ΔSCF shift in VASP, with a whole core hole, on r²SCAN's structure in a cell of 120 sites, and is positive for a higher binding energy. A small v is a vacancy. This method missed its lab check: r²SCAN's shifts of hosts' atoms were a mean 56% off those measured for the same bonds at surfaces, at interfaces and in films, mostly too large at charged defects and too small at neutral ones, and its shifts of guests were 89% off. That of Si–H in silicon had the wrong sign, and no metal's line was checked. In our tests on a few gas molecules, the frozen core of this PAW file for S made S 2p shifts about 6% larger than all-electron ΔSCF's in PySCF."], "members": [{"member": "Nb_Mo(-1)", "note": "The S is on or near a site of its own, 2.4 Å from the nearest part of the defect, and has 2 Mo at 2.41 Å and 1 Nb at 2.44 Å.", "r²SCAN": -0.66, "HSE06": -0.69, "PBEsol": -0.64}, {"member": "Re_Mo(+1)", "note": "The S is on or near a site of its own, 2.4 Å from the nearest part of the defect, and has 1 Re at 2.38 Å and 2 Mo at 2.40 Å.", "r²SCAN": 0.7, "HSE06": 0.73, "PBEsol": 0.68}, {"member": "Ta_Mo(-1)", "note": "The S is on or near a site of its own, 2.4 Å from the nearest part of the defect, and has 2 Mo at 2.41 Å and 1 Ta at 2.44 Å.", "r²SCAN": -0.62, "HSE06": -0.65, "PBEsol": -0.6}, {"member": "Ti_Mo(-2)", "note": "The S is on or near a site of its own, 2.4 Å from the nearest part of the defect, and has 1 Ti at 2.40 Å and 2 Mo at 2.41 Å.", "r²SCAN": -1.32, "HSE06": -1.37, "PBEsol": -1.27}, {"member": "W_Mo(0)", "note": "The S is on or near a site of its own, 2.4 Å from the nearest part of the defect, and has 1 W at 2.40 Å and 2 Mo at 2.41 Å.", "r²SCAN": 0.06, "HSE06": 0.06, "PBEsol": 0.05}], "agreement": {"margin": 0.1, "all methods": {"on_each_member's_sign": {"agree": 4, "disagree": 0, "too_close_to_tell": 1}, "on_each_pair's_order": {"agree": 9, "disagree": 0, "too_close_to_tell": 1}}, "HSE06 against r²SCAN": {"on_each_member's_sign": {"agree": 4, "disagree": 0, "too_close_to_tell": 1}, "on_each_pair's_order": {"agree": 9, "disagree": 0, "too_close_to_tell": 1}, "mean_difference": -0.016, "mean_absolute_difference_as_percent_of_the_mean_size": 4.2, "mean_absolute_difference_in_changes_between_members_as_percent_of_their_mean_size": 4.0}, "PBEsol against r²SCAN": {"on_each_member's_sign": {"agree": 4, "disagree": 0, "too_close_to_tell": 1}, "on_each_pair's_order": {"agree": 9, "disagree": 0, "too_close_to_tell": 1}, "mean_difference": 0.012, "mean_absolute_difference_as_percent_of_the_mean_size": 3.6, "mean_absolute_difference_in_changes_between_members_as_percent_of_their_mean_size": 3.6}}}, {"quantity": "the Mo 3d shift of the defect's own Mo, or else of the one whose bonds it changes most, or if our count of bonds finds none, of the one within 5.5 Å that has the largest initial-state shift, against its own site in the perfect crystal (or, if it's on none, the mean of the sites), in eV", "methods_and_checks": ["Each is a ΔSCF shift in VASP, with a whole core hole, on r²SCAN's structure in a cell of 120 sites, and is positive for a higher binding energy. A small v is a vacancy. This method missed its lab check: r²SCAN's shifts of hosts' atoms were a mean 56% off those measured for the same bonds at surfaces, at interfaces and in films, mostly too large at charged defects and too small at neutral ones, and its shifts of guests were 89% off. That of Si–H in silicon had the wrong sign, and no metal's line was checked. In our test on one pair of gas molecules, the frozen core of this PAW file for Mo made the Mo 3d shift 7% larger than all-electron ΔSCF's in PySCF."], "members": [{"member": "Nb_Mo(-1)", "note": "The Mo is on or near a site of its own, 3.2 Å from the nearest part of the defect, and has 6 S at 2.40 to 2.41 Å. It was chosen for its initial-state shift.", "r²SCAN": -0.49, "HSE06": -0.51, "PBEsol": -0.47}, {"member": "Re_Mo(+1)", "note": "The Mo is on or near a site of its own, 3.2 Å from the nearest part of the defect, and has 6 S at 2.40 Å. It was chosen for its initial-state shift.", "r²SCAN": 0.48, "HSE06": 0.5, "PBEsol": 0.46}, {"member": "Ta_Mo(-1)", "note": "The Mo is on or near a site of its own, 3.2 Å from the nearest part of the defect, and has 6 S at 2.40 to 2.41 Å. It was chosen for its initial-state shift.", "r²SCAN": -0.5, "HSE06": -0.53, "PBEsol": -0.48}, {"member": "Ti_Mo(-2)", "note": "The Mo is on or near a site of its own, 3.2 Å from the nearest part of the defect, and has 6 S at 2.39 to 2.41 Å. It was chosen for its initial-state shift.", "r²SCAN": -0.98, "HSE06": -1.02, "PBEsol": -0.93}, {"member": "Ti_Mo(0)", "note": "The Mo is on or near a site of its own, 3.2 Å from the nearest part of the defect, and has 6 S at 2.39 to 2.40 Å. It was chosen for its initial-state shift.", "r²SCAN": -0.31, "HSE06": -0.28, "PBEsol": -0.31}, {"member": "W_Mo(0)", "note": "The Mo is on or near a site of its own, 3.2 Å from the nearest part of the defect, and has 6 S at 2.40 to 2.41 Å. It was chosen for its initial-state shift.", "r²SCAN": -0.01, "HSE06": -0.02, "PBEsol": -0.01}], "agreement": {"margin": 0.1, "all methods": {"on_each_member's_sign": {"agree": 5, "disagree": 0, "too_close_to_tell": 1}, "on_each_pair's_order": {"agree": 14, "disagree": 0, "too_close_to_tell": 1}}, "HSE06 against r²SCAN": {"on_each_member's_sign": {"agree": 5, "disagree": 0, "too_close_to_tell": 1}, "on_each_pair's_order": {"agree": 14, "disagree": 0, "too_close_to_tell": 1}, "mean_difference": -0.00833, "mean_absolute_difference_as_percent_of_the_mean_size": 5.4, "mean_absolute_difference_in_changes_between_members_as_percent_of_their_mean_size": 5.7}, "PBEsol against r²SCAN": {"on_each_member's_sign": {"agree": 5, "disagree": 0, "too_close_to_tell": 1}, "on_each_pair's_order": {"agree": 14, "disagree": 0, "too_close_to_tell": 1}, "mean_difference": 0.0117, "mean_absolute_difference_as_percent_of_the_mean_size": 4.0, "mean_absolute_difference_in_changes_between_members_as_percent_of_their_mean_size": 4.8}}}]}